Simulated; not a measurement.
{"series": "added S, on bare CoSi₂(111), ending in a Si–Co–Si trilayer", "what_changes": "the coverage", "about": "These values are gathered from the members' own records, and the series may have further members that aren't given here. A pair of members is compared in the methods that have both. The methods disagree on it if two put it in opposite orders, each by more than any stated margin, and it's otherwise too close to tell if one is within that margin. Signs are counted likewise. A percentage is null where the mean size is within the margin. Agreement between methods doesn't show that they're right.", "quantities": [{"quantity": "the mean energy of 1/2 S₂(g) → S(surface), in eV", "methods_and_checks": ["r²SCAN+rVV10, on the lowest structures that a search on learned potentials and DFT's relaxations found. A mean or a change counts from the starting surface. RPBE and rev-vdW-DF2 are single points on the r²SCAN+rVV10 structures and lattice, and of those only rev-vdW-DF2 has dispersion. The cell keeps the untreated lattice, so a modified layer can be strained. Energies have no zero-point, thermal or spin–orbit terms, and none is a barrier. These values haven't been checked against measurements."], "members": [{"member": "0.9 per nm², or 1/9 for each (1×1) cell of the unreconstructed face", "note": "The added atoms lie on the surface, and break none of its back bonds.", "r²SCAN+rVV10": -2.03, "RPBE": -1.48, "rev-vdW-DF2": -1.89}, {"member": "3.6 per nm², or 4/9 for each (1×1) cell of the unreconstructed face", "note": "Back bonds broken in the cell: 3. Added atoms that lie beneath a neighbour: 0. Atoms other than H, N, O, S and halogens that lie over 1.2 Å from the starting places that they best match: 1 Si (up to 4.5 Å). New bonds among the surface's own atoms: 1 Co–Si and 1 Si–Si.", "r²SCAN+rVV10": -2.11, "RPBE": -1.54, "rev-vdW-DF2": -1.93}, {"member": "8.2 per nm², or 1 for each (1×1) cell of the unreconstructed face", "note": "Back bonds broken in the cell: 9. Added atoms that lie beneath a neighbour: 0. Atoms other than H, N, O, S and halogens that lie over 1.2 Å from the starting places that they best match: 3 Si (up to 4.7 Å; 3 lifted by over 1.5 Å, and at most 1.6). New bonds among the surface's own atoms: 3 Co–Si.", "r²SCAN+rVV10": -2.17, "RPBE": -1.62, "rev-vdW-DF2": -2.01}, {"member": "12.8 per nm², or 14/9 for each (1×1) cell of the unreconstructed face", "note": "Back bonds broken in the cell: 11. Added atoms that lie beneath a neighbour: 4. Atoms other than H, N, O, S and halogens that lie over 1.2 Å from the starting places that they best match: 4 Si (up to 7.0 Å; 4 lifted by over 1.5 Å, and at most 5.1).", "r²SCAN+rVV10": -1.82, "RPBE": -1.31, "rev-vdW-DF2": -1.7}, {"member": "16.4 per nm², or 2 for each (1×1) cell of the unreconstructed face", "note": "Back bonds broken in the cell: 20. Added atoms that lie beneath a neighbour: 7. Atoms other than H, N, O, S and halogens that lie over 1.2 Å from the starting places that they best match: 1 Co (up to 1.4 Å) and 7 Si (up to 5.4 Å; 5 lifted by over 1.5 Å, and at most 4.1). With so many moved, another matching of the atoms could give far fewer broken and new bonds. New bonds among the surface's own atoms: 1 Co–Si.", "r²SCAN+rVV10": -1.71, "RPBE": -1.18, "rev-vdW-DF2": -1.63}], "agreement": {"margin": 0.03, "all methods": {"on_each_member's_sign": {"agree": 5, "disagree": 0}, "on_each_pair's_order": {"agree": 10, "disagree": 0}}, "RPBE against r²SCAN+rVV10": {"on_each_member's_sign": {"agree": 5, "disagree": 0}, "on_each_pair's_order": {"agree": 10, "disagree": 0}, "mean_difference": 0.542, "mean_absolute_difference_as_percent_of_the_mean_size": 27.5, "mean_absolute_difference_in_changes_between_members_as_percent_of_their_mean_size": 11.6}, "rev-vdW-DF2 against r²SCAN+rVV10": {"on_each_member's_sign": {"agree": 5, "disagree": 0}, "on_each_pair's_order": {"agree": 10, "disagree": 0}, "mean_difference": 0.136, "mean_absolute_difference_as_percent_of_the_mean_size": 6.9, "mean_absolute_difference_in_changes_between_members_as_percent_of_their_mean_size": 19.8}}}, {"quantity": "the change of the work function, in eV", "methods_and_checks": [{"for": ["0.9 per nm², or 1/9 for each (1×1) cell of the unreconstructed face"], "about": "r²SCAN+rVV10, on the lowest structures that a search on learned potentials and DFT's relaxations found. A mean or a change counts from the starting surface. RPBE and rev-vdW-DF2 are single points on the r²SCAN+rVV10 structures and lattice, and of those only rev-vdW-DF2 has dispersion. The cell keeps the untreated lattice, so a modified layer can be strained. Energies have no zero-point, thermal or spin–orbit terms, and none is a barrier. These values haven't been checked against measurements."}, {"for": ["3.6 per nm², or 4/9 for each (1×1) cell of the unreconstructed face", "8.2 per nm², or 1 for each (1×1) cell of the unreconstructed face", "12.8 per nm², or 14/9 for each (1×1) cell of the unreconstructed face", "16.4 per nm², or 2 for each (1×1) cell of the unreconstructed face"], "about": "r²SCAN+rVV10, on the lowest structures that a search on learned potentials and DFT's relaxations found. A mean or a change counts from the starting surface. RPBE and rev-vdW-DF2 are single points on the r²SCAN+rVV10 structures and lattice, and of those only rev-vdW-DF2 has dispersion. The cell keeps the untreated lattice, so a modified layer can be strained. Energies have no zero-point, thermal or spin–orbit terms, and none is a barrier. These values haven't been checked against measurements. A rebuilt layer's shift of levels depends on the structure that its search ended in, which all the methods share. In 76 such layers a second search moved it by a mean 22% (0.24 eV) in r²SCAN+rVV10, and by up to 2 eV, with a change of sign. It moved 78 plain overlayers' shifts by a mean 4%, and seven of those by 0.05 to 0.5 eV."}], "members": [{"member": "0.9 per nm², or 1/9 for each (1×1) cell of the unreconstructed face", "r²SCAN+rVV10": 0.08, "RPBE": 0.08, "rev-vdW-DF2": 0.08}, {"member": "3.6 per nm², or 4/9 for each (1×1) cell of the unreconstructed face", "r²SCAN+rVV10": -0.02, "RPBE": 0.02, "rev-vdW-DF2": 0.02}, {"member": "8.2 per nm², or 1 for each (1×1) cell of the unreconstructed face", "r²SCAN+rVV10": -0.39, "RPBE": -0.31, "rev-vdW-DF2": -0.29}, {"member": "12.8 per nm², or 14/9 for each (1×1) cell of the unreconstructed face", "r²SCAN+rVV10": 0.55, "RPBE": 0.61, "rev-vdW-DF2": 0.58}, {"member": "16.4 per nm², or 2 for each (1×1) cell of the unreconstructed face", "r²SCAN+rVV10": -0.17, "RPBE": -0.1, "rev-vdW-DF2": -0.1}], "agreement": {"margin": 0.03, "all methods": {"on_each_member's_sign": {"agree": 4, "disagree": 0, "too_close_to_tell": 1}, "on_each_pair's_order": {"agree": 10, "disagree": 0}}, "RPBE against r²SCAN+rVV10": {"on_each_member's_sign": {"agree": 4, "disagree": 0, "too_close_to_tell": 1}, "on_each_pair's_order": {"agree": 10, "disagree": 0}, "mean_difference": 0.05, "mean_absolute_difference_as_percent_of_the_mean_size": 20.7, "mean_absolute_difference_in_changes_between_members_as_percent_of_their_mean_size": 8.9}, "rev-vdW-DF2 against r²SCAN+rVV10": {"on_each_member's_sign": {"agree": 4, "disagree": 0, "too_close_to_tell": 1}, "on_each_pair's_order": {"agree": 10, "disagree": 0}, "mean_difference": 0.048, "mean_absolute_difference_as_percent_of_the_mean_size": 19.8, "mean_absolute_difference_in_changes_between_members_as_percent_of_their_mean_size": 11.3}}}, {"quantity": "the energy to take off Co(g), in eV", "methods_and_checks": ["r²SCAN+rVV10. Each value is one local removal from the lowest structure that a search found, with ligands from within 5 Å. What stays behind was only relaxed, so a value is an upper bound, and can jump by several eV between members with the atom that was within reach and how well its hole heals. All the methods share those structures, so their agreement doesn't make such a jump a trend in etching. None has been checked against a measurement. RPBE and rev-vdW-DF2 are single points on the r²SCAN+rVV10 structures and lattice, and of those only rev-vdW-DF2 has dispersion. The cell keeps the untreated lattice, so a modified layer can be strained. Energies have no zero-point, thermal or spin–orbit terms, and none is a barrier."], "members": [{"member": "0.9 per nm², or 1/9 for each (1×1) cell of the unreconstructed face", "note": "Bonds cut: 7 Co–Si and 1 Co–S.", "r²SCAN+rVV10": 5.62, "RPBE": 4.84, "rev-vdW-DF2": 5.87}, {"member": "3.6 per nm², or 4/9 for each (1×1) cell of the unreconstructed face", "note": "Bonds cut: 7 Co–Si and 1 Co–S.", "r²SCAN+rVV10": 5.89, "RPBE": 5.05, "rev-vdW-DF2": 6.08}, {"member": "8.2 per nm², or 1 for each (1×1) cell of the unreconstructed face", "note": "Bonds cut: 5 Co–Si and 2 Co–S.", "r²SCAN+rVV10": 6.12, "RPBE": 5.69, "rev-vdW-DF2": 6.54}, {"member": "12.8 per nm², or 14/9 for each (1×1) cell of the unreconstructed face", "note": "Bonds cut: 6 Co–Si and 2 Co–S.", "r²SCAN+rVV10": 5.9, "RPBE": 5.14, "rev-vdW-DF2": 6.14}, {"member": "16.4 per nm², or 2 for each (1×1) cell of the unreconstructed face", "note": "Bonds cut: 3 Co–Si and 4 Co–S.", "r²SCAN+rVV10": 5.62, "RPBE": 5.21, "rev-vdW-DF2": 6.13}], "agreement": {"margin": 0.03, "all methods": {"on_each_member's_sign": {"agree": 5, "disagree": 0}, "on_each_pair's_order": {"agree": 6, "disagree": 2, "too_close_to_tell": 2}}, "RPBE against r²SCAN+rVV10": {"on_each_member's_sign": {"agree": 5, "disagree": 0}, "on_each_pair's_order": {"agree": 6, "disagree": 2, "too_close_to_tell": 2}, "mean_difference": -0.644, "mean_absolute_difference_as_percent_of_the_mean_size": 11.0, "mean_absolute_difference_in_changes_between_members_as_percent_of_their_mean_size": 94.5}, "rev-vdW-DF2 against r²SCAN+rVV10": {"on_each_member's_sign": {"agree": 5, "disagree": 0}, "on_each_pair's_order": {"agree": 6, "disagree": 1, "too_close_to_tell": 3}, "mean_difference": 0.322, "mean_absolute_difference_as_percent_of_the_mean_size": 5.5, "mean_absolute_difference_in_changes_between_members_as_percent_of_their_mean_size": 64.1}}}, {"quantity": "the energy to take off SiS(g), in eV", "methods_and_checks": ["r²SCAN+rVV10. Each value is one local removal from the lowest structure that a search found, with ligands from within 5 Å. What stays behind was only relaxed, so a value is an upper bound, and can jump by several eV between members with the atom that was within reach and how well its hole heals. All the methods share those structures, so their agreement doesn't make such a jump a trend in etching. None has been checked against a measurement. RPBE and rev-vdW-DF2 are single points on the r²SCAN+rVV10 structures and lattice, and of those only rev-vdW-DF2 has dispersion. The cell keeps the untreated lattice, so a modified layer can be strained. Energies have no zero-point, thermal or spin–orbit terms, and none is a barrier."], "members": [{"member": "0.9 per nm², or 1/9 for each (1×1) cell of the unreconstructed face", "note": "Bonds cut: 3 Co–Si, 1 Co–S and 1 Si–S. It had none of its 1 ligand, and took 1 from other atoms.", "r²SCAN+rVV10": 4.39, "RPBE": 3.0, "rev-vdW-DF2": 3.89}, {"member": "3.6 per nm², or 4/9 for each (1×1) cell of the unreconstructed face", "note": "Bonds cut: 1 Co–Si, 1 Si–Si and 2 Si–S. It had 1 of its 1 ligand already.", "r²SCAN+rVV10": 3.33, "RPBE": 2.11, "rev-vdW-DF2": 2.71}, {"member": "8.2 per nm², or 1 for each (1×1) cell of the unreconstructed face", "note": "Bonds cut: 1 Co–Si and 3 Si–S. It had 1 of its 1 ligand already.", "r²SCAN+rVV10": 3.54, "RPBE": 2.5, "rev-vdW-DF2": 3.14}, {"member": "12.8 per nm², or 14/9 for each (1×1) cell of the unreconstructed face", "note": "Bonds cut: 5 Si–S. It had 1 of its 1 ligand, but by the net change it left 1 of those behind, and took 1 from other atoms.", "r²SCAN+rVV10": 3.29, "RPBE": 2.07, "rev-vdW-DF2": 2.74}, {"member": "16.4 per nm², or 2 for each (1×1) cell of the unreconstructed face", "note": "Bonds cut: 1 Co–Si and 3 Si–S. It had 1 of its 1 ligand already.", "r²SCAN+rVV10": 3.79, "RPBE": 1.87, "rev-vdW-DF2": 3.28}], "agreement": {"margin": 0.03, "all methods": {"on_each_member's_sign": {"agree": 5, "disagree": 0}, "on_each_pair's_order": {"agree": 6, "disagree": 3, "too_close_to_tell": 1}}, "RPBE against r²SCAN+rVV10": {"on_each_member's_sign": {"agree": 5, "disagree": 0}, "on_each_pair's_order": {"agree": 7, "disagree": 3}, "mean_difference": -1.36, "mean_absolute_difference_as_percent_of_the_mean_size": 37.0, "mean_absolute_difference_in_changes_between_members_as_percent_of_their_mean_size": 72.6}, "rev-vdW-DF2 against r²SCAN+rVV10": {"on_each_member's_sign": {"agree": 5, "disagree": 0}, "on_each_pair's_order": {"agree": 9, "disagree": 0, "too_close_to_tell": 1}, "mean_difference": -0.516, "mean_absolute_difference_as_percent_of_the_mean_size": 14.1, "mean_absolute_difference_in_changes_between_members_as_percent_of_their_mean_size": 18.4}}}]}